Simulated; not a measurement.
{"material": "Pm-3m BaZrO₃(110) on Pnma P₂O₅(100)", "family": "junctions of semiconductors and insulators", "design": {"substrate": "P2O5", "film": "BaZrO3", "fit": 1}, "method": "One abrupt interface between two stoichiometric slabs in vacuum, at 0 K, with the film strained to the substrate. Indices are on the axes of each space group's standard setting. Each crystal was relaxed beforehand in r²SCAN+rVV10 in VASP. The learned potential PET-MAD ranked its faces and endings, and with D3 chose the arrangement, and but for magnetic metals and some other magnets set the film's thinning and inner displacements and each slab's far face, which DFT holds as they are. r²SCAN+rVV10 in our DFT code (PAW, 480 eV, dipole correction) relaxed up to 6 Å on each side of the interface, and the same atoms of each slab alone, for up to three pairs of endings. The values are those of the pair with the highest work of separation less the cost of its two cuts, which is the potential's less what the bare slabs gain in DFT. Band edges are those of the unstrained bulk crystals in HSE06, plus any spin–orbit shift from r²SCAN in VASP, lined up by the atoms' potentials in each slab's middle, and followed to the interface along any field there.", "check_against_measurements": {"summary": "The valence offsets were compared with published measurements on 103 pairs, whatever face was measured, and the conduction offsets on 40, many of them derived from measured gaps. They were 0.91 and 0.93 eV off (root mean square). Half of the valence offsets were within 0.38 eV, but 19 missed by over 1 eV, and the worst by 3.9 eV. Sorted afterwards, those with a face that is said to be made neutral by a partly filled plane, or with a warning of a field, did no better than predicting no change, and those with a gap of over 6 eV were about 1.2 eV off. The work and the dipole are unchecked. About a fifth of the library was added after this comparison: most of its magnets, ordered alloys and semimetals, every crystal of over 24 atoms, and those with Pr, Nd or a noble gas.", "properties": {"valence offset": {"bar": "missed, with a mean error in a change of 0.92 eV, against a bar of 0.35 and 1.76 for predicting no change", "least_change_taken_as_resolved": "0.95 eV"}, "conduction offset": {"bar": "missed, with a mean error in a change of 0.70 eV, against a bar of 0.35 and 1.42 for predicting no change", "least_change_taken_as_resolved": "0.95 eV"}}}, "warnings": ["Only those faces of P₂O₅ that have small cells were tried, so it may have one of lower energy.", "Nothing tests how far the two crystals would react in time, or whether this interface could be grown. Other faces, endings or oxygen contents can give very different values."], "caution": "Some of these results are doubtful; see the notes after them.", "substrate": {"formula": "P2O5", "space_group": "Pnma", "lattice_lengths_A": [9.046, 4.888, 7.095], "face": "(100)", "cells_in_the_ending": 1, "outer_planes_before_relaxing": "O, P at 1.4 Å, O₃ at 1.7 Å, PO at 2.6 Å", "on_the_relaxed_bare_face": "each element's outermost atom lies at a depth of 0.0 Å for O and 1.3 Å for P", "hse06_gap_eV": 7.61, "r2scan_rvv10_gap_without_spin_orbit_coupling_eV": 6.35, "spin_orbit_coupling_included": false, "bare_ionisation_energy_eV": 10.94, "bare_electron_affinity_eV": 3.33}, "film": {"formula": "BaZrO3", "space_group": "Pm-3m", "lattice_lengths_A": [4.195, 4.195, 4.195], "face": "(110)", "cells_in_the_ending": 1, "outer_planes_before_relaxing": "O, BaZrO at 1.5 Å, O₂ at 3.0 Å (the cut goes through a plane of O₂, and leaves it partly filled, with O)", "on_the_relaxed_bare_face": "each element's outermost atom lies at a depth of 0.0 Å for O, 1.1 Å for Zr and 1.1 Å for Ba", "note": "The lattice lengths are the unstrained crystal's, and the bare levels the strained film's.", "hse06_gap_eV": 4.68, "r2scan_rvv10_gap_without_spin_orbit_coupling_eV": 3.74, "spin_orbit_coupling_included": true, "bare_ionisation_energy_eV": 7.37, "bare_electron_affinity_eV": 2.69}, "fit": "3 cells of BaZrO₃(110) on 2 of P₂O₅(100), with [1-11] along [001], in 69.4 Å² and 217 atoms; the film is strained by −2.4% and −4.9% in the plane and +2.5% along its normal", "values": {"valence_offset_eV": 2.06, "conduction_offset_eV": -0.86, "work_of_separation_J_per_m2": 1.26, "shortest_distance_across_A": 1.5, "interface_dipole_eV": -1.5, "alignment": "straddling (type I), with the lower conduction edge in BaZrO₃ and the higher valence edge in BaZrO₃"}, "standard_errors": {}, "definitions": {"valence_offset_eV": "The film's valence edge less the substrate's.", "conduction_offset_eV": "The film's conduction edge less the substrate's.", "work_of_separation_J_per_m2": "The energy to part the interface into two relaxed slabs, with the film still strained.", "shortest_distance_across_A": "The shortest distance between an atom of the substrate and one of the film.", "interface_dipole_eV": "How far joining raises the film's levels against the substrate's, from where a common vacuum level puts them."}, "search": ["the learned potential PET-MAD, with D3's dispersion, relaxed 32 placings, and has a work of separation of 0.96 J/m² for this one", "P₂O₅ ends, before relaxing and in one cell of its face, in O, P at 1.4 Å, O₃ at 1.7 Å, PO at 2.6 Å", "BaZrO₃ ends, before relaxing and in one cell of its face, in O, BaZrO at 1.5 Å, O₂ at 3.0 Å (the cut goes through a plane of O₂, and leaves it partly filled, with O)"], "other_endings": [], "bonding": "shortest distance across 1.50 Å (O–P, the film's atom first); contacts within 1.17 times their covalent radii and 0.7 Å of both atoms' shortest: O–P 1.4 per nm² at 1.50 Å, Zr–O 2.9 per nm² at 2.21–2.32 Å, Ba–O 5.8 per nm² at 2.86–2.99 Å, Ba–P 1.4 per nm² at 3.59 Å", "structure": {"cell_A": [[0.0, 7.095, 0.0], [-9.775, 0.0, 0.0], [0.0, 0.0, 53.76]], "symbols": "O P O O O O P P O O O O P O O P O O O O P P O O O O P O O P O O O O P P O O O O P O O P O O O O P P O O O O P O O P O O O O P P O O O O P O O P O O O O P P O O O O P O O P O O O O P P O O O O P O O P O O O O P P O O O O P O O Ba Zr O O O Ba Zr O O O Ba Zr O O O Ba Zr O O O Ba Zr O O O Ba Zr O O O Ba Zr O O O Ba Zr O O O Ba Zr O O O Ba Zr O O O Ba Zr O O O Ba Zr O O O Ba Zr O O O Ba Zr O O O Ba Zr O O O Ba Zr O O O Ba Zr O O O Ba Zr O O O Ba Zr O O O Ba Zr O O O Ba Zr O O", "substrate_atoms": 112, "positions_from_the_learned_potential_A": [[-1.24, 6.56, 6.77], [-1.22, 5.93, 8.07], [-9.77, 4.97, 8.35], [-2.44, 4.96, 8.37], [-1.22, 2.23, 8.47], [-1.22, 6.87, 9.35], [-3.66, 4.91, 9.36], [-1.22, 1.34, 9.61], [-3.67, 3.37, 9.71], [-3.67, 5.88, 10.43], [-4.88, 1.43, 10.6], [-2.45, 1.43, 10.6], [-3.67, 2.37, 10.92], [-1.22, 4.16, 11.27], [-3.67, 2.89, 12.28], [-1.22, 4.65, 12.64], [-0.01, 5.58, 12.99], [-2.44, 5.58, 12.99], [-1.22, 1.13, 13.07], [-1.22, 3.62, 13.82], [-3.67, 5.63, 13.97], [-1.22, 2.08, 14.15], [-3.67, 0.07, 14.3], [-3.67, 4.67, 15.05], [-4.88, 2.03, 15.13], [-2.45, 2.03, 15.13], [-3.67, 1.11, 15.47], [-1.22, 6.48, 15.8], [-3.67, 0.62, 16.84], [-1.22, 5.99, 17.17], [-0.01, 5.06, 17.51], [-2.44, 5.06, 17.51], [-1.22, 2.42, 17.59], [-1.22, 7.03, 18.34], [-3.67, 5.02, 18.49], [-1.22, 1.47, 18.67], [-3.67, 3.48, 18.82], [-3.67, 5.97, 19.57], [-4.88, 1.51, 19.65], [-2.45, 1.51, 19.65], [-3.67, 2.44, 19.99], [-1.25, 4.25, 20.36], [-3.66, 2.93, 21.38], [-1.3, 4.64, 21.77], [-0.03, 5.49, 22.23], [-2.44, 5.63, 22.17], [-1.41, 1.06, 22.08], [-1.4, 3.57, 22.9], [-3.66, 5.64, 23.2], [-1.27, 2.02, 23.15], [-3.67, 0.04, 23.6], [-3.7, 4.64, 24.25], [-4.7, 1.93, 24.26], [-2.17, 1.87, 24.42], [-3.39, 0.95, 25.0], [-2.75, 6.84, 25.78], [-6.12, 6.56, 6.77], [-6.11, 5.93, 8.07], [-4.88, 4.97, 8.35], [-7.32, 4.96, 8.37], [-6.11, 2.23, 8.47], [-6.11, 6.87, 9.35], [-8.55, 4.91, 9.36], [-6.11, 1.34, 9.61], [-8.56, 3.37, 9.71], [-8.56, 5.88, 10.43], [-9.77, 1.43, 10.6], [-7.34, 1.43, 10.6], [-8.55, 2.37, 10.92], [-6.11, 4.16, 11.27], [-8.55, 2.89, 12.28], [-6.11, 4.65, 12.64], [-4.89, 5.58, 12.99], [-7.32, 5.58, 12.99], [-6.11, 1.13, 13.07], [-6.11, 3.62, 13.82], [-8.55, 5.63, 13.97], [-6.11, 2.08, 14.15], [-8.55, 0.07, 14.3], [-8.55, 4.67, 15.05], [-9.77, 2.03, 15.13], [-7.34, 2.03, 15.13], [-8.55, 1.11, 15.47], [-6.11, 6.48, 15.8], [-8.55, 0.62, 16.84], [-6.11, 5.99, 17.17], [-4.89, 5.06, 17.51], [-7.32, 5.06, 17.51], [-6.11, 2.42, 17.59], [-6.11, 7.03, 18.34], [-8.55, 5.02, 18.49], [-6.11, 1.47, 18.67], [-8.55, 3.48, 18.82], [-8.55, 5.97, 19.57], [-9.77, 1.51, 19.65], [-7.34, 1.51, 19.65], [-8.55, 2.44, 19.99], [-6.04, 4.11, 20.45], [-8.58, 2.93, 21.36], [-6.02, 4.55, 21.82], [-4.91, 5.57, 22.23], [-7.31, 5.45, 22.18], [-6.1, 1.01, 22.23], [-6.05, 3.5, 22.98], [-8.53, 5.45, 23.13], [-5.89, 1.96, 23.32], [-8.5, 6.98, 23.64], [-8.52, 4.49, 24.21], [-9.57, 2.07, 23.72], [-7.17, 1.87, 24.38], [-8.55, 1.18, 24.46], [-8.94, 1.11, 25.88], [-3.8, 1.39, 46.99], [-4.79, 6.4, 45.89], [-4.72, 2.7, 45.93], [-3.34, 4.25, 46.18], [-5.65, 4.1, 44.42], [-4.09, 1.8, 44.27], [-3.2, 4.05, 42.81], [-6.44, 5.21, 42.87], [-4.87, 6.48, 42.88], [-4.02, 1.7, 41.34], [-5.65, 4.06, 41.34], [-4.83, 6.43, 39.82], [-4.83, 2.88, 39.82], [-3.2, 4.06, 39.82], [-5.65, 4.06, 38.3], [-4.02, 1.7, 38.3], [-3.2, 4.06, 36.78], [-6.46, 5.24, 36.78], [-4.83, 6.43, 36.78], [-4.02, 1.7, 35.26], [-5.65, 4.06, 35.26], [-4.83, 6.43, 33.74], [-4.83, 2.88, 33.74], [-3.2, 4.06, 33.74], [-5.65, 4.06, 32.22], [-4.02, 1.7, 32.22], [-3.16, 4.07, 30.75], [-6.48, 5.23, 30.69], [-4.81, 6.4, 30.71], [-4.09, 1.76, 29.25], [-5.78, 4.1, 29.06], [-4.76, 6.44, 27.73], [-4.81, 2.83, 27.81], [-3.4, 4.27, 27.66], [-3.8, 1.74, 26.29], [-7.05, 6.12, 46.99], [-8.05, 4.03, 45.89], [-7.97, 0.34, 45.93], [-6.6, 1.89, 46.18], [-8.91, 1.73, 44.42], [-7.35, 6.53, 44.27], [-6.46, 1.68, 42.81], [-9.69, 2.84, 42.87], [-8.12, 4.11, 42.88], [-7.28, 6.43, 41.34], [-8.91, 1.7, 41.34], [-8.09, 4.06, 39.82], [-8.09, 0.51, 39.82], [-6.46, 1.7, 39.82], [-8.91, 1.7, 38.3], [-7.28, 6.43, 38.3], [-6.46, 1.7, 36.78], [-9.72, 2.88, 36.78], [-8.09, 4.06, 36.78], [-7.28, 6.43, 35.26], [-8.91, 1.7, 35.26], [-8.09, 4.06, 33.74], [-8.09, 0.51, 33.74], [-6.46, 1.7, 33.74], [-8.91, 1.7, 32.22], [-7.28, 6.43, 32.22], [-6.49, 1.69, 30.78], [-9.69, 2.87, 30.61], [-8.13, 4.1, 30.86], [-7.26, 6.62, 29.37], [-8.92, 1.76, 29.09], [-8.08, 3.98, 26.86], [-7.94, 0.32, 27.67], [-6.52, 1.84, 27.41], [-6.94, 6.18, 26.55], [-0.54, 3.76, 46.99], [-1.53, 1.67, 45.89], [-1.46, 5.07, 45.93], [-0.09, 6.62, 46.18], [-2.4, 6.46, 44.42], [-0.83, 4.16, 44.27], [-9.72, 6.41, 42.81], [-3.18, 0.48, 42.87], [-1.61, 1.75, 42.88], [-0.76, 4.06, 41.34], [-2.39, 6.43, 41.34], [-1.57, 1.7, 39.82], [-1.57, 5.24, 39.82], [-9.72, 6.43, 39.82], [-2.39, 6.43, 38.3], [-0.76, 4.06, 38.3], [-9.72, 6.43, 36.78], [-3.2, 0.51, 36.78], [-1.57, 1.7, 36.78], [-0.76, 4.06, 35.26], [-2.39, 6.43, 35.26], [-1.57, 1.7, 33.74], [-1.57, 5.24, 33.74], [-9.72, 6.43, 33.74], [-2.39, 6.43, 32.22], [-0.76, 4.06, 32.22], [-9.72, 6.41, 30.66], [-3.16, 0.48, 30.71], [-1.58, 1.73, 30.76], [-0.91, 4.11, 29.26], [-2.37, 6.53, 29.15], [-1.44, 1.61, 27.61], [-1.52, 5.1, 27.59], [-9.72, 6.4, 27.69], [-0.73, 3.78, 26.47]], "relaxed_positions_A": [[-1.24, 6.56, 6.77], [-1.22, 5.93, 8.07], [-9.77, 4.97, 8.35], [-2.44, 4.96, 8.37], [-1.22, 2.23, 8.47], [-1.22, 6.87, 9.35], [-3.66, 4.91, 9.36], [-1.22, 1.34, 9.61], [-3.67, 3.37, 9.71], [-3.67, 5.88, 10.43], [-4.88, 1.43, 10.6], [-2.45, 1.43, 10.6], [-3.67, 2.37, 10.92], [-1.22, 4.16, 11.27], [-3.67, 2.89, 12.28], [-1.22, 4.65, 12.64], [-0.01, 5.58, 12.99], [-2.44, 5.58, 12.99], [-1.22, 1.13, 13.07], [-1.22, 3.62, 13.82], [-3.67, 5.63, 13.97], [-1.22, 2.08, 14.15], [-3.67, 0.07, 14.3], [-3.67, 4.67, 15.05], [-4.88, 2.03, 15.13], [-2.45, 2.03, 15.13], [-3.67, 1.11, 15.47], [-1.22, 6.48, 15.8], [-3.67, 0.62, 16.84], [-1.22, 5.99, 17.17], [-0.01, 5.06, 17.51], [-2.44, 5.06, 17.51], [-1.22, 2.42, 17.59], [-1.22, 7.03, 18.34], [-3.67, 5.02, 18.49], [-1.22, 1.47, 18.67], [-3.67, 3.48, 18.82], [-3.67, 5.97, 19.57], [-4.88, 1.51, 19.65], [-2.45, 1.51, 19.65], [-3.66, 2.45, 20.0], [-1.18, 4.32, 20.27], [-3.63, 2.97, 21.36], [-1.24, 4.78, 21.65], [-0.05, 5.72, 22.08], [-2.47, 5.68, 21.99], [-1.32, 1.19, 22.02], [-1.32, 3.71, 22.78], [-3.65, 5.61, 23.05], [-1.33, 2.17, 23.08], [-3.62, -0.05, 23.64], [-3.59, 4.55, 24.04], [-5.46, 3.06, 25.45], [-2.47, 2.03, 24.16], [-2.82, 0.61, 24.82], [-1.63, 6.9, 25.17], [-6.12, 6.56, 6.77], [-6.11, 5.93, 8.07], [-4.88, 4.97, 8.35], [-7.32, 4.96, 8.37], [-6.11, 2.23, 8.47], [-6.11, 6.87, 9.35], [-8.55, 4.91, 9.36], [-6.11, 1.34, 9.61], [-8.56, 3.37, 9.71], [-8.56, 5.88, 10.43], [-9.77, 1.43, 10.6], [-7.34, 1.43, 10.6], [-8.55, 2.37, 10.92], [-6.11, 4.16, 11.27], [-8.55, 2.89, 12.28], [-6.11, 4.65, 12.64], [-4.89, 5.58, 12.99], [-7.32, 5.58, 12.99], [-6.11, 1.13, 13.07], [-6.11, 3.62, 13.82], [-8.55, 5.63, 13.97], [-6.11, 2.08, 14.15], [-8.55, 0.07, 14.3], [-8.55, 4.67, 15.05], [-9.77, 2.03, 15.13], [-7.34, 2.03, 15.13], [-8.55, 1.11, 15.47], [-6.11, 6.48, 15.8], [-8.55, 0.62, 16.84], [-6.11, 5.99, 17.17], [-4.89, 5.06, 17.51], [-7.32, 5.06, 17.51], [-6.11, 2.42, 17.59], [-6.11, 7.03, 18.34], [-8.55, 5.02, 18.49], [-6.11, 1.47, 18.67], [-8.55, 3.48, 18.82], [-8.55, 5.97, 19.57], [-9.77, 1.51, 19.65], [-7.34, 1.51, 19.65], [-8.56, 2.45, 20.01], [-6.1, 4.09, 20.56], [-8.58, 2.93, 21.38], [-6.12, 4.7, 21.88], [-4.92, 5.71, 22.12], [-7.37, 5.67, 22.06], [-5.45, 1.5, 23.31], [-6.16, 3.91, 23.2], [-8.58, 5.78, 23.05], [-5.94, 2.6, 24.11], [-8.45, 7.35, 23.3], [-8.65, 4.93, 24.21], [-9.84, 2.17, 23.99], [-7.53, 2.35, 24.4], [-8.65, 1.31, 24.44], [-8.83, 0.77, 25.79], [-3.59, 0.93, 46.82], [-4.58, 5.94, 45.73], [-4.51, 2.24, 45.76], [-3.14, 3.79, 46.02], [-5.45, 3.64, 44.26], [-3.89, 1.34, 44.11], [-2.99, 3.59, 42.65], [-6.23, 4.75, 42.71], [-4.66, 6.02, 42.72], [-3.81, 1.23, 41.18], [-5.44, 3.6, 41.18], [-4.63, 5.96, 39.66], [-4.63, 2.42, 39.66], [-3.0, 3.6, 39.66], [-5.44, 3.6, 38.14], [-3.81, 1.23, 38.14], [-3.0, 3.6, 36.62], [-6.26, 4.78, 36.62], [-4.63, 5.96, 36.62], [-3.81, 1.23, 35.1], [-5.44, 3.6, 35.1], [-4.63, 5.96, 33.58], [-4.63, 2.42, 33.58], [-3.0, 3.6, 33.58], [-5.44, 3.6, 32.06], [-3.81, 1.23, 32.06], [-2.99, 3.6, 30.61], [-6.26, 4.78, 30.54], [-4.64, 5.99, 30.54], [-3.76, 1.32, 28.94], [-5.44, 3.65, 28.9], [-4.6, 5.96, 27.57], [-4.61, 2.43, 27.51], [-3.17, 3.81, 27.24], [-3.71, 0.93, 25.99], [-6.85, 5.66, 46.82], [-7.84, 3.57, 45.73], [-7.77, -0.12, 45.76], [-6.4, 1.43, 46.02], [-8.71, 1.27, 44.26], [-7.15, 6.07, 44.11], [-6.25, 1.22, 42.65], [-9.49, 2.38, 42.71], [-7.92, 3.65, 42.72], [-7.07, 5.96, 41.18], [-8.7, 1.23, 41.18], [-7.89, 3.6, 39.66], [-7.89, 0.05, 39.66], [-6.26, 1.23, 39.66], [-8.7, 1.23, 38.14], [-7.07, 5.96, 38.14], [-6.26, 1.23, 36.62], [-9.51, 2.42, 36.62], [-7.89, 3.6, 36.62], [-7.07, 5.96, 35.1], [-8.7, 1.23, 35.1], [-7.89, 3.6, 33.58], [-7.89, 0.05, 33.58], [-6.26, 1.23, 33.58], [-8.7, 1.23, 32.06], [-7.07, 5.96, 32.06], [-6.28, 1.24, 30.53], [-9.49, 2.4, 30.52], [-7.9, 3.64, 30.55], [-7.07, 6.09, 29.19], [-8.72, 1.3, 28.98], [-7.84, 3.57, 27.11], [-7.77, -0.12, 27.51], [-6.3, 1.32, 27.49], [-6.78, 5.75, 26.42], [-0.33, 3.3, 46.82], [-1.32, 1.21, 45.73], [-1.25, 4.61, 45.76], [0.12, 6.16, 46.02], [-2.19, 6.0, 44.26], [-0.63, 3.7, 44.11], [-9.51, 5.95, 42.65], [-2.97, 0.02, 42.71], [-1.4, 1.29, 42.72], [-0.55, 3.6, 41.18], [-2.18, 5.96, 41.18], [-1.37, 1.23, 39.66], [-1.37, 4.78, 39.66], [-9.51, 5.96, 39.66], [-2.18, 5.96, 38.14], [-0.55, 3.6, 38.14], [-9.51, 5.96, 36.62], [-3.0, 0.05, 36.62], [-1.37, 1.23, 36.62], [-0.55, 3.6, 35.1], [-2.18, 5.96, 35.1], [-1.37, 1.23, 33.58], [-1.37, 4.78, 33.58], [-9.51, 5.96, 33.58], [-2.18, 5.96, 32.06], [-0.55, 3.6, 32.06], [-9.52, 5.94, 30.53], [-2.97, 0.03, 30.54], [-1.37, 1.23, 30.57], [-0.77, 3.6, 29.16], [-2.23, 5.98, 28.99], [-1.23, 1.16, 27.65], [-1.28, 4.6, 27.5], [-9.54, 5.93, 27.65], [-0.43, 3.27, 26.44]], "largest_force_eV_per_A": 0.075}, "notes_on_the_results": {"warnings": ["In the slab of BaZrO₃, the elements' potentials have shifted from the bulk's by amounts that differ by 0.45 eV, and their mean places its edges.", "BaZrO₃'s bare levels, and so the dipole, are those of its partly filled plane, and may be far from a real surface's. So may the line-up, where the crystals hardly bond.", "The joined cell has rearranged, moving an atom of O in P₂O₅ by 2.3 Å, and another search could end elsewhere.", "The crystals have begun to react or mix, and the values include that. These atoms have lost at least half of their shortest bonds to their own crystal, and are bonded to the other: 1 O of P₂O₅ (from P to Zr)."]}, "run_times": ["structure search with the learned potential PET-MAD and D3 (217 atoms): 902 s on 16 vCPUs (AMD EPYC).", "r²SCAN+rVV10 potentials and edges of a bulk crystal in our DFT code, 2 runs (5 to 28 atoms): 5 to 7 s each on 16 vCPUs (AMD EPYC).", "HSE06 band edges of a bulk crystal in our DFT code (28 atoms): 6 s on 60 vCPUs (AMD EPYC).", "HSE06 band edges of a bulk crystal in our DFT code (5 atoms): 5 s on 16 vCPUs (AMD EPYC).", "r²SCAN+rVV10 relaxation of a slab in our DFT code, 3 runs (105 to 217 atoms): 89 to 3,361 s each on 16 vCPUs (AMD EPYC, Intel Xeon).", "r²SCAN+rVV10 single point of a slab in our DFT code, 3 runs (105 to 217 atoms): 33 to 280 s each on 16 vCPUs (AMD EPYC, Intel Xeon)."]}